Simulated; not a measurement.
{"series": "Adsorption of WCl5 on bixbyite Y₂O₃(111)", "what_changes": "how the surface is ended", "about": "These values are gathered from the members' own records, and the series may have further members that aren't given here. A pair of members is compared in the methods that have both. The methods disagree on it if two put it in opposite orders, each by more than any stated margin, and it's otherwise too close to tell if one is within that margin. Signs are counted likewise. A percentage is null where the mean size is within the margin. Agreement between methods doesn't show that they're right.", "quantities": [{"quantity": "adsorption energy, in eV", "methods_and_checks": ["Plane-wave PAW DFT, with one adsorbate in a periodic slab's cell. A learned potential proposed the poses, r²SCAN+rVV10 relaxed the best, and the other functionals took its lowest structure, which they relaxed again on metals and left as it was elsewhere, so another form may be lower in them. Each value is for the lowest structure found in which the adsorbate stays whole, counted from the clean slab and the free adsorbate, and is negative for binding. A member that reacted in every start, or in effect in its lowest structure, is missing. Reactions weren't searched for and no barrier was calculated, so a member with no remark on a lower product may be only metastable too. Members can also differ in their cell, as each one's coverage shows, and unlike surfaces in their slab's thickness and in how fully they're ended."], "members": [{"member": "bare bixbyite Y₂O₃(111)", "note": "0.5 per nm²; W bonded to the surface's O at 1.82 Å; its class is unchecked against measurements", "r²SCAN+rVV10": -4.41, "rev-vdW-DF2": -3.92, "RPBE-D3": -3.77, "HSE06-D3": -4.69, "ωB97M-V": -4.6}, {"member": "fluorinated bixbyite Y₂O₃(111), with 3.1 bridging F per nm²", "note": "0.5 per nm²; W bonded to the surface's O at 1.84 Å; its class is unchecked against measurements", "r²SCAN+rVV10": -3.5, "rev-vdW-DF2": -2.97, "RPBE-D3": -2.73, "HSE06-D3": -3.73, "ωB97M-V": -3.67}, {"member": "hydroxylated bixbyite Y₂O₃(111), with 3.1 bridging OH per nm²", "note": "0.5 per nm²; W bonded to the surface's O at 1.81 Å, hydrogen-bonded, with 1 Y–O bond of the slab opened; the search also met a lower product of a reaction, at -4.87 eV in r²SCAN+rVV10; its class is unchecked against measurements", "r²SCAN+rVV10": -4.13, "rev-vdW-DF2": -3.63, "RPBE-D3": -3.55, "HSE06-D3": -4.45, "ωB97M-V": -4.29}], "agreement": {"margin": 0.05, "all methods": {"on_each_member's_sign": {"agree": 3, "disagree": 0}, "on_each_pair's_order": {"agree": 3, "disagree": 0}}, "rev-vdW-DF2 against r²SCAN+rVV10": {"on_each_member's_sign": {"agree": 3, "disagree": 0}, "on_each_pair's_order": {"agree": 3, "disagree": 0}, "mean_difference": 0.507, "mean_absolute_difference_as_percent_of_the_mean_size": 12.6, "mean_absolute_difference_in_changes_between_members_as_percent_of_their_mean_size": 4.4}, "RPBE-D3 against r²SCAN+rVV10": {"on_each_member's_sign": {"agree": 3, "disagree": 0}, "on_each_pair's_order": {"agree": 3, "disagree": 0}, "mean_difference": 0.663, "mean_absolute_difference_as_percent_of_the_mean_size": 16.5, "mean_absolute_difference_in_changes_between_members_as_percent_of_their_mean_size": 20.9}, "HSE06-D3 against r²SCAN+rVV10": {"on_each_member's_sign": {"agree": 3, "disagree": 0}, "on_each_pair's_order": {"agree": 3, "disagree": 0}, "mean_difference": -0.277, "mean_absolute_difference_as_percent_of_the_mean_size": 6.9, "mean_absolute_difference_in_changes_between_members_as_percent_of_their_mean_size": 9.9}, "ωB97M-V against r²SCAN+rVV10": {"on_each_member's_sign": {"agree": 3, "disagree": 0}, "on_each_pair's_order": {"agree": 3, "disagree": 0}, "mean_difference": -0.173, "mean_absolute_difference_as_percent_of_the_mean_size": 4.3, "mean_absolute_difference_in_changes_between_members_as_percent_of_their_mean_size": 3.3}}}]}